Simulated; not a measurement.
{"series": "Al4Ca (space group I4/mmm) with any excess held in solution", "what_changes": "the composition", "about": "These values are gathered from the members' own records, and the series may have further members that aren't given here. A pair of members is compared in the methods that have both. The methods disagree on it if two put it in opposite orders, each by more than any stated margin, and it's otherwise too close to tell if one is within that margin. Signs are counted likewise. A percentage is null where the mean size is within the margin. Agreement between methods doesn't show that they're right.", "quantities": [{"quantity": "the activation energy for carrying Al through the bulk, in the direction where it's least, in eV", "methods_and_checks": ["Plane-wave DFT, on the structures of each member's meta-GGA, which began from a learned potential's search. PBEsol and RPBE are single points. An activation energy is the slope of the net transport's Arrhenius plot at 300 °C, with dilute defects in equilibrium, and includes their formation. In a compound a tracer's can be lower. This method missed its lab check. The main method differed from the measured values of 12 energies of vacancies' formation and migration by 12% on average; 5 elements' activation energies of self-diffusion by 3% on average; 5 elements' diffusion coefficients at high temperatures by a factor of 6.9 on average (all too low); 7 tracers' activation energies in compounds by 27% on average (5 too high); and 4 tracers' diffusion coefficients in compounds by a factor of 110 on average (all too low). Those are in Al, Co, Cu, Mo, MoSi2, Ni2Si, Ni3Al, NiAl, TiAl and W, and we found no firm value for Ru, Rh or Ir. Only the compounds' tracers were outside our limits. Compounds were taken as exactly stoichiometric, though a slight excess of one element can move their energies by more than these misses."], "members": [{"member": "0.2 at.% more Ca", "r²SCAN": 0.46, "PBEsol": 0.23, "RPBE": 0.35}, {"member": "stoichiometric", "note": "For the divacancy: The potential's search left paths untried or unsettled that might be lower. One of its main hops, in some method, has a prefactor that is about a hundredfold or more from our hops' median. We haven't tested whether the harmonic approximation holds there, so what it carries may be far off.", "r²SCAN": 0.81, "PBEsol": 0.59, "RPBE": 0.69}, {"member": "0.2 at.% more Al", "note": "For the Al antisite with a vacancy: The potential's search left paths untried or unsettled that might be lower. One of its main hops, in some method, has a prefactor that is about a hundredfold or more from our hops' median. We haven't tested whether the harmonic approximation holds there, so what it carries may be far off.", "r²SCAN": 1.01, "PBEsol": 0.69, "RPBE": 0.82}], "agreement": {"margin": 0.05, "all methods": {"on_each_member's_sign": {"agree": 3, "disagree": 0}, "on_each_pair's_order": {"agree": 3, "disagree": 0}}, "PBEsol against r²SCAN": {"on_each_member's_sign": {"agree": 3, "disagree": 0}, "on_each_pair's_order": {"agree": 3, "disagree": 0}, "mean_difference": -0.257, "mean_absolute_difference_as_percent_of_the_mean_size": 33.8, "mean_absolute_difference_in_changes_between_members_as_percent_of_their_mean_size": 18.2}, "RPBE against r²SCAN": {"on_each_member's_sign": {"agree": 3, "disagree": 0}, "on_each_pair's_order": {"agree": 3, "disagree": 0}, "mean_difference": -0.14, "mean_absolute_difference_as_percent_of_the_mean_size": 18.4, "mean_absolute_difference_in_changes_between_members_as_percent_of_their_mean_size": 14.5}}}, {"quantity": "the activation energy for carrying Ca through the bulk, in the direction where it's least, in eV", "methods_and_checks": ["Plane-wave DFT, on the structures of each member's meta-GGA, which began from a learned potential's search. PBEsol and RPBE are single points. An activation energy is the slope of the net transport's Arrhenius plot at 300 °C, with dilute defects in equilibrium, and includes their formation. In a compound a tracer's can be lower. This method missed its lab check. The main method differed from the measured values of 12 energies of vacancies' formation and migration by 12% on average; 5 elements' activation energies of self-diffusion by 3% on average; 5 elements' diffusion coefficients at high temperatures by a factor of 6.9 on average (all too low); 7 tracers' activation energies in compounds by 27% on average (5 too high); and 4 tracers' diffusion coefficients in compounds by a factor of 110 on average (all too low). Those are in Al, Co, Cu, Mo, MoSi2, Ni2Si, Ni3Al, NiAl, TiAl and W, and we found no firm value for Ru, Rh or Ir. Only the compounds' tracers were outside our limits. Compounds were taken as exactly stoichiometric, though a slight excess of one element can move their energies by more than these misses."], "members": [{"member": "0.2 at.% more Ca", "r²SCAN": 1.46, "PBEsol": 1.31, "RPBE": 1.25}, {"member": "stoichiometric", "note": "For the divacancy: The potential's search left paths untried or unsettled that might be lower. One of its main hops, in some method, has a prefactor that is about a hundredfold or more from our hops' median. We haven't tested whether the harmonic approximation holds there, so what it carries may be far off.", "r²SCAN": 3.08, "PBEsol": 3.18, "RPBE": 2.63}, {"member": "0.2 at.% more Al", "note": "For the Al antisite with a vacancy: The potential's search left paths untried or unsettled that might be lower. One of its main hops, in some method, has a prefactor that is about a hundredfold or more from our hops' median. We haven't tested whether the harmonic approximation holds there, so what it carries may be far off.", "r²SCAN": 1.84, "PBEsol": 2.01, "RPBE": 1.62}], "agreement": {"margin": 0.05, "all methods": {"on_each_member's_sign": {"agree": 3, "disagree": 0}, "on_each_pair's_order": {"agree": 3, "disagree": 0}}, "PBEsol against r²SCAN": {"on_each_member's_sign": {"agree": 3, "disagree": 0}, "on_each_pair's_order": {"agree": 3, "disagree": 0}, "mean_difference": 0.04, "mean_absolute_difference_as_percent_of_the_mean_size": 6.6, "mean_absolute_difference_in_changes_between_members_as_percent_of_their_mean_size": 19.8}, "RPBE against r²SCAN": {"on_each_member's_sign": {"agree": 3, "disagree": 0}, "on_each_pair's_order": {"agree": 3, "disagree": 0}, "mean_difference": -0.293, "mean_absolute_difference_as_percent_of_the_mean_size": 13.8, "mean_absolute_difference_in_changes_between_members_as_percent_of_their_mean_size": 14.8}}}, {"quantity": "the activation energy for carrying whole formula units through the bulk, in the direction where it's least, in eV", "methods_and_checks": ["Plane-wave DFT, on the structures of each member's meta-GGA, which began from a learned potential's search. PBEsol and RPBE are single points. An activation energy is the slope of the net transport's Arrhenius plot at 300 °C, with dilute defects in equilibrium, and includes their formation. In a compound a tracer's can be lower. This method missed its lab check. The main method differed from the measured values of 12 energies of vacancies' formation and migration by 12% on average; 5 elements' activation energies of self-diffusion by 3% on average; 5 elements' diffusion coefficients at high temperatures by a factor of 6.9 on average (all too low); 7 tracers' activation energies in compounds by 27% on average (5 too high); and 4 tracers' diffusion coefficients in compounds by a factor of 110 on average (all too low). Those are in Al, Co, Cu, Mo, MoSi2, Ni2Si, Ni3Al, NiAl, TiAl and W, and we found no firm value for Ru, Rh or Ir. Only the compounds' tracers were outside our limits. Compounds were taken as exactly stoichiometric, though a slight excess of one element can move their energies by more than these misses."], "members": [{"member": "0.2 at.% more Ca", "r²SCAN": 1.46, "PBEsol": 1.31, "RPBE": 1.25}, {"member": "stoichiometric", "note": "For the divacancy: The potential's search left paths untried or unsettled that might be lower. One of its main hops, in some method, has a prefactor that is about a hundredfold or more from our hops' median. We haven't tested whether the harmonic approximation holds there, so what it carries may be far off.", "r²SCAN": 3.08, "PBEsol": 3.18, "RPBE": 2.63}, {"member": "0.2 at.% more Al", "note": "For the Al antisite with a vacancy: The potential's search left paths untried or unsettled that might be lower. One of its main hops, in some method, has a prefactor that is about a hundredfold or more from our hops' median. We haven't tested whether the harmonic approximation holds there, so what it carries may be far off.", "r²SCAN": 1.84, "PBEsol": 2.01, "RPBE": 1.62}], "agreement": {"margin": 0.05, "all methods": {"on_each_member's_sign": {"agree": 3, "disagree": 0}, "on_each_pair's_order": {"agree": 3, "disagree": 0}}, "PBEsol against r²SCAN": {"on_each_member's_sign": {"agree": 3, "disagree": 0}, "on_each_pair's_order": {"agree": 3, "disagree": 0}, "mean_difference": 0.04, "mean_absolute_difference_as_percent_of_the_mean_size": 6.6, "mean_absolute_difference_in_changes_between_members_as_percent_of_their_mean_size": 19.8}, "RPBE against r²SCAN": {"on_each_member's_sign": {"agree": 3, "disagree": 0}, "on_each_pair's_order": {"agree": 3, "disagree": 0}, "mean_difference": -0.293, "mean_absolute_difference_as_percent_of_the_mean_size": 13.8, "mean_absolute_difference_in_changes_between_members_as_percent_of_their_mean_size": 14.8}}}]}